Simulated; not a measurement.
{"material": "Pm-3m LaZn(100) on R-3m CuGaO₂(01-12)", "family": "metals on semiconductors and insulators", "design": {"substrate": "CuGaO2", "film": "LaZn", "fit": 1}, "method": "One abrupt interface between two stoichiometric slabs in vacuum, at 0 K, with the film strained to the substrate. Indices are on the axes of each space group's standard setting. Each crystal was relaxed beforehand in r²SCAN+rVV10 in VASP. The learned potential PET-MAD ranked its faces and endings, and with D3 chose the arrangement, and but for magnetic metals and some other magnets set the film's thinning and inner displacements and each slab's far face, which DFT holds as they are. r²SCAN+rVV10 in our DFT code (PAW, 480 eV, dipole correction) relaxed up to 6 Å on each side of the interface, and the same atoms of each slab alone, for up to three pairs of endings. The values are those of the pair with the highest work of separation less the cost of its two cuts, which is the potential's less what the bare slabs gain in DFT. Band edges are those of the unstrained bulk crystals in HSE06, plus any spin–orbit shift from r²SCAN in VASP, lined up by the atoms' potentials in each slab's middle, and followed to the interface along any field there.", "check_against_measurements": {"summary": "The barriers were compared with published measurements on 249 pairs, whatever face was measured and with a pair's two barriers related by its measured gap, and were 0.45 eV off for electrons and 0.53 for holes (root mean square), with the largest misses on wide gaps. Their differences between two substrates under one metal beat predicting none, though for electrons only narrowly without the gaps of over 5 eV, but those between two metals on one substrate didn't: they were 0.44 eV off against 0.38, though 70% of those measured at 0.2 eV or more had the right sign. The works were compared with those of 62 pairs, mostly from liquid drops on ceramics or glass and then raised by 28% (the median by which the solid metals' calculated surface energies exceed their liquids' measured surface tensions), and were 0.76 J/m² too high on average, most of all on nitrides, SiC and diamond, and their differences were worse than predicting none (1.04 against 0.54 J/m²). The dipole is unchecked. Where two metals' barriers were calculated to differ by 0.65 eV or more, the measured difference was typically a third of that, so a ranking of metals is the calculation's, and may not hold in real contacts. The 25 electron barriers that were calculated at 0.6 eV or less, with 1.5 eV or more for holes, were 0.5 eV too low on average. About a fifth of the library was added after this comparison: most of its magnets, ordered alloys and semimetals, every crystal of over 24 atoms, and those with Pr, Nd or a noble gas. Eleven electron barriers with those metals, seven of them Cr's, were then 0.77 eV off, or 0.43 without Cr on BN, which was 2.2 eV too low. Three more were stopped unfinished.", "properties": {"electron barrier": {"bar": "missed, with an error in a change of substrate of 0.63 eV, against a bar of 0.40 and 1.31 for predicting no change", "least_change_taken_as_resolved": "0.65 eV"}, "hole barrier": {"bar": "missed, with an error in a change of substrate of 0.80 eV, against a bar of 0.40 and 1.71 for predicting no change", "least_change_taken_as_resolved": "0.8 eV"}}, "failed": {"a barrier's change between two metals on one substrate": "an error of 0.44 eV, against a bar of 0.40 and 0.38 for predicting no change", "work of separation": "an error in a change of 1.04 J/m², against a bar of 0.45 and 0.54 for predicting no change"}}, "known_limit": "Against measurements of liquid metals on crystals with a gap, this method's works of separation did worse than predicting no change. They are those of ideal, clean faces, and can be many times the measured ones, above all on diamond, SiC and nitrides. Our DFT code often warns that a k-mesh, which is shifted off Γ, lacks the crystal's symmetry. For 107 bulk crystals with that warning, the HSE06 gaps were within 0.1 eV of VASP's. Its effect on the slabs is untested.", "warnings": ["Nothing tests how far the two crystals would react in time, or whether this interface could be grown. Other faces, endings or oxygen contents can give very different values."], "caution": "Some of these results are doubtful; see the notes after them.", "substrate": {"formula": "CuGaO2", "space_group": "R-3m", "lattice_lengths_A": [2.96, 2.96, 17.18], "face": "(01-12)", "cells_in_the_ending": 1, "outer_planes_before_relaxing": "O, CuGa at 0.5 Å, O at 1.1 Å, O at 2.5 Å", "on_the_relaxed_bare_face": "each element's outermost atom lies at a depth of 0.0 Å for O, 0.6 Å for Cu and 0.6 Å for Ga", "hse06_gap_eV": 2.44, "r2scan_rvv10_gap_without_spin_orbit_coupling_eV": 1.27, "spin_orbit_coupling_included": true, "bare_ionisation_energy_eV": 5.92, "bare_electron_affinity_eV": 3.48}, "film": {"formula": "LaZn", "space_group": "Pm-3m", "lattice_lengths_A": [3.736, 3.736, 3.736], "face": "(100)", "cells_in_the_ending": 1, "outer_planes_before_relaxing": "La, Zn at 1.9 Å", "on_the_relaxed_bare_face": "each element's outermost atom lies at a depth of 0.0 Å for La and 1.6 Å for Zn", "note": "The lattice lengths are the unstrained crystal's, and the bare levels the strained film's.", "bare_work_function_eV": 2.88}, "fit": "5 cells of LaZn(100) on 4 of CuGaO₂(01-12), with [02-1] along [4-1-3-1], in 70.8 Å² and 184 atoms; the film is strained by +1.2% and +0.2% in the plane and −0.9% along its normal", "values": {"electron_barrier_eV": 0.55, "hole_barrier_eV": 1.89, "work_of_separation_J_per_m2": 2.1, "shortest_distance_across_A": 2.12, "interface_dipole_eV": -1.15}, "standard_errors": {}, "definitions": {"electron_barrier_eV": "The substrate's conduction edge less the Fermi level.", "hole_barrier_eV": "The Fermi level less the substrate's valence edge.", "work_of_separation_J_per_m2": "The energy to part the interface into two relaxed slabs, with the film still strained.", "shortest_distance_across_A": "The shortest distance between an atom of the substrate and one of the film.", "interface_dipole_eV": "How far joining raises the film's levels against the substrate's, from where a common vacuum level puts them."}, "search": ["the learned potential PET-MAD, with D3's dispersion, relaxed 32 placings of 2 pairs of endings, and has a work of separation of 2.11 J/m² for this one", "CuGaO₂ ends, before relaxing and in one cell of its face, in O, CuGa at 0.5 Å, O at 1.1 Å, O at 2.5 Å", "LaZn ends, before relaxing and in one cell of its face, in La, Zn at 1.9 Å"], "other_endings": ["in the same DFT with LaZn ending in Zn, La at 1.9 Å, which ranks 0.80 J/m² behind: electron barrier 0.62 eV, hole barrier 1.82 eV, dipole +0.02 eV and work of separation 1.29 J/m², with a bare work function of 4.11 eV for LaZn and Zn–O nearest across (its joined cell's furthest atom, of Zn, moved 1.18 Å; less sure, for a slab that may have changed form)"], "bonding": "shortest distance across 2.12 Å (Zn–O, the film's atom first); contacts within 1.17 times their covalent radii and 0.7 Å of both atoms' shortest: Zn–O 1.4 per nm² at 2.12 Å, La–O 17.0 per nm² at 2.36–3.05 Å, La–Ga 2.8 per nm² at 2.92–2.99 Å, La–Cu 4.2 per nm² at 3.03–3.11 Å", "structure": {"cell_A": [[5.92, 5.976, 0.0], [-5.92, 5.976, 0.0], [0.0, 0.0, 50.4]], "symbols": "O Cu Ga O O Cu Ga O O Cu Ga O O Cu Ga O O Cu Ga O O Cu Ga O O Cu Ga O O Cu Ga O O Cu Ga O O Cu Ga O O Cu Ga O O Cu Ga O O Cu Ga O O Cu Ga O O Cu Ga O O Cu Ga O O Cu Ga O O Cu Ga O O Cu Ga O O Cu Ga O O Cu Ga O O Cu Ga O O Cu Ga O O Cu Ga O O Cu Ga O O Cu Ga O O Cu Ga O O Cu Ga O O Cu Ga O O Cu Ga O O Cu Ga O O Cu Ga O O Cu Ga O O Cu Ga O O Cu Ga O O Cu Ga O Zn La Zn La Zn La Zn La Zn La Zn La Zn La Zn La Zn La Zn La Zn La Zn La Zn La Zn La Zn La Zn La Zn La Zn La Zn La Zn La", "substrate_atoms": 144, "positions_from_the_learned_potential_A": [[-2.96, 7.83, 7.55], [-2.96, 6.06, 8.12], [-1.48, 8.84, 8.13], [0.0, 10.2, 8.5], [-1.48, 8.59, 10.05], [-1.48, 6.81, 10.55], [2.96, 3.85, 10.48], [4.44, 5.04, 11.02], [2.96, 3.35, 12.42], [-2.96, 7.55, 12.95], [4.44, 4.57, 12.95], [-0.0, 11.76, 13.48], [-1.48, 10.06, 14.88], [-1.48, 8.29, 15.41], [2.96, 5.3, 15.41], [-1.48, 6.51, 15.94], [2.96, 4.82, 17.34], [2.96, 3.04, 17.87], [-1.48, 6.03, 17.87], [-0.0, 7.25, 18.39], [4.44, 5.55, 19.79], [-1.48, 9.75, 20.32], [-2.96, 6.77, 20.32], [-1.48, 7.98, 20.85], [-2.96, 6.28, 22.25], [2.96, 4.51, 22.78], [-1.48, 7.5, 22.78], [0.0, 8.71, 23.32], [-1.47, 7.01, 24.78], [4.37, 5.21, 25.04], [-2.99, 8.2, 25.34], [-1.48, 9.48, 25.71], [-2.78, 7.83, 27.33], [-2.8, 5.95, 27.56], [-1.41, 9.26, 27.57], [0.25, 9.98, 28.71], [-0.0, 1.85, 7.55], [0.0, 0.08, 8.12], [1.48, 2.86, 8.13], [2.96, 4.23, 8.5], [1.48, 2.61, 10.05], [-4.44, 6.81, 10.55], [-0.0, 3.85, 10.48], [1.48, 5.04, 11.02], [0.0, 3.35, 12.42], [-0.0, 1.58, 12.95], [1.48, 4.57, 12.95], [2.96, 5.78, 13.48], [1.48, 4.09, 14.88], [1.48, 2.31, 15.41], [0.0, 5.3, 15.41], [-4.44, 6.51, 15.94], [0.0, 4.82, 17.34], [0.0, 3.04, 17.87], [-4.44, 6.03, 17.87], [-2.96, 7.25, 18.39], [1.48, 5.55, 19.79], [1.48, 3.78, 20.32], [-0.0, 0.79, 20.32], [1.48, 2.0, 20.85], [0.0, 0.31, 22.25], [-0.0, 4.51, 22.78], [1.48, 1.52, 22.78], [-2.95, 8.71, 23.36], [-4.4, 7.01, 24.7], [1.42, 5.22, 25.2], [-0.03, 2.16, 25.22], [1.4, 3.43, 25.78], [-0.12, 1.17, 26.86], [0.3, 11.61, 27.74], [0.56, 3.92, 27.5], [3.39, 4.34, 28.63], [-0.0, 7.83, 7.55], [0.0, 6.06, 8.12], [1.48, 8.84, 8.13], [-2.96, 4.23, 8.5], [1.48, 8.59, 10.05], [1.48, 6.81, 10.55], [-0.0, 9.82, 10.48], [-4.44, 5.04, 11.02], [0.0, 9.33, 12.42], [0.0, 7.55, 12.95], [-4.44, 4.57, 12.95], [-2.96, 5.78, 13.48], [1.48, 10.06, 14.88], [1.48, 8.29, 15.41], [0.0, 11.28, 15.41], [1.48, 6.51, 15.94], [0.0, 10.79, 17.34], [-0.0, 9.02, 17.87], [1.48, 6.03, 17.87], [2.96, 7.25, 18.39], [-4.44, 5.55, 19.79], [1.48, 9.75, 20.32], [-0.0, 6.77, 20.32], [1.48, 7.98, 20.85], [0.0, 6.28, 22.25], [-0.0, 10.49, 22.78], [1.48, 7.5, 22.78], [2.94, 8.71, 23.31], [1.47, 7.02, 24.74], [-4.34, 5.25, 25.2], [0.01, 8.24, 25.22], [1.52, 9.46, 25.73], [0.03, 7.99, 27.28], [-0.24, 6.05, 27.28], [1.71, 9.13, 27.59], [-3.04, 4.32, 28.49], [2.96, 7.83, 7.55], [2.96, 6.06, 8.12], [-1.48, 2.86, 8.13], [0.0, 4.23, 8.5], [-1.48, 2.61, 10.05], [4.44, 6.81, 10.55], [-2.96, 3.85, 10.48], [-1.48, 5.04, 11.02], [-2.96, 3.35, 12.42], [2.96, 7.55, 12.95], [-1.48, 4.57, 12.95], [-0.0, 5.78, 13.48], [-1.48, 4.09, 14.88], [-1.48, 2.31, 15.41], [-2.96, 5.3, 15.41], [4.44, 6.51, 15.94], [-2.96, 4.82, 17.34], [-2.96, 3.04, 17.87], [4.44, 6.03, 17.87], [-0.0, 1.27, 18.39], [-1.48, 5.55, 19.79], [-1.48, 3.78, 20.32], [2.96, 6.77, 20.32], [-1.48, 2.0, 20.85], [2.96, 6.28, 22.25], [-2.96, 4.51, 22.78], [-1.48, 1.52, 22.78], [0.01, 2.72, 23.31], [4.39, 6.97, 24.62], [-1.47, 5.18, 25.27], [3.02, 8.21, 25.24], [-1.45, 3.38, 25.72], [2.88, 7.64, 27.23], [2.09, 5.84, 27.82], [-1.26, 1.92, 28.12], [-2.15, 6.47, 30.12], [-2.2, 6.32, 42.85], [2.53, 2.73, 41.22], [-2.2, 6.33, 39.37], [2.53, 2.74, 37.52], [-2.21, 6.32, 35.67], [2.41, 2.84, 33.82], [-2.07, 6.61, 32.24], [2.37, 2.41, 29.67], [1.35, 5.12, 42.85], [0.16, 7.51, 41.22], [1.35, 5.13, 39.37], [0.16, 7.52, 37.52], [1.35, 5.13, 35.67], [0.3, 7.5, 33.94], [1.24, 5.24, 31.94], [0.0, 7.53, 29.96], [2.53, 8.71, 42.85], [-4.57, 5.12, 41.22], [2.54, 8.72, 39.37], [-4.57, 5.13, 37.52], [2.53, 8.71, 35.67], [-4.66, 5.14, 33.8], [2.57, 8.42, 31.91], [-4.3, 5.0, 30.51], [0.17, 1.54, 42.85], [-1.02, 3.93, 41.22], [0.17, 1.54, 39.37], [-1.02, 3.93, 37.52], [0.16, 1.54, 35.67], [-1.16, 3.91, 33.81], [0.15, 1.62, 31.93], [-1.08, 4.2, 29.99], [-1.02, 9.9, 42.85], [3.72, 6.32, 41.22], [-1.02, 9.91, 39.37], [3.71, 6.32, 37.52], [-1.02, 9.91, 35.67], [3.83, 6.24, 33.88], [-1.07, 9.53, 32.11], [3.85, 5.9, 30.36]], "relaxed_positions_A": [[-2.96, 7.83, 7.55], [-2.96, 6.06, 8.12], [-1.48, 8.84, 8.13], [0.0, 10.2, 8.5], [-1.48, 8.59, 10.05], [-1.48, 6.81, 10.55], [2.96, 3.85, 10.48], [4.44, 5.04, 11.02], [2.96, 3.35, 12.42], [-2.96, 7.55, 12.95], [4.44, 4.57, 12.95], [0.0, 11.76, 13.48], [-1.48, 10.06, 14.88], [-1.48, 8.29, 15.41], [2.96, 5.3, 15.41], [-1.48, 6.51, 15.94], [2.96, 4.82, 17.34], [2.96, 3.04, 17.87], [-1.48, 6.03, 17.87], [0.0, 7.25, 18.39], [4.44, 5.55, 19.79], [-1.48, 9.75, 20.32], [-2.96, 6.77, 20.32], [-1.48, 7.98, 20.85], [-2.96, 6.28, 22.25], [2.96, 4.51, 22.78], [-1.48, 7.5, 22.78], [-0.0, 8.71, 23.31], [-1.47, 7.04, 24.77], [4.43, 5.23, 25.09], [-3.0, 8.23, 25.36], [-1.47, 9.5, 25.74], [-2.78, 7.83, 27.33], [-2.76, 5.96, 27.61], [-1.39, 9.23, 27.61], [0.2, 10.04, 28.52], [-0.0, 1.85, 7.55], [0.0, 0.08, 8.12], [1.48, 2.86, 8.13], [2.96, 4.23, 8.5], [1.48, 2.61, 10.05], [-4.44, 6.81, 10.55], [-0.0, 3.85, 10.48], [1.48, 5.04, 11.02], [0.0, 3.35, 12.42], [0.0, 1.58, 12.95], [1.48, 4.57, 12.95], [2.96, 5.78, 13.48], [1.48, 4.09, 14.88], [1.48, 2.31, 15.41], [0.0, 5.3, 15.41], [-4.44, 6.51, 15.94], [0.0, 4.82, 17.34], [0.0, 3.04, 17.87], [-4.44, 6.03, 17.87], [-2.96, 7.25, 18.39], [1.48, 5.55, 19.79], [1.48, 3.78, 20.32], [0.0, 0.79, 20.32], [1.48, 2.0, 20.85], [0.0, 0.31, 22.25], [0.0, 4.51, 22.78], [1.48, 1.52, 22.78], [-2.95, 8.72, 23.35], [-4.39, 7.02, 24.68], [1.42, 5.24, 25.23], [-0.02, 2.22, 25.2], [1.41, 3.46, 25.81], [-0.07, 1.29, 26.84], [0.24, 11.64, 27.57], [0.54, 3.92, 27.62], [3.35, 4.33, 28.62], [-0.0, 7.83, 7.55], [0.0, 6.06, 8.12], [1.48, 8.84, 8.13], [-2.96, 4.23, 8.5], [1.48, 8.59, 10.05], [1.48, 6.81, 10.55], [-0.0, 9.82, 10.48], [-4.44, 5.04, 11.02], [0.0, 9.33, 12.42], [0.0, 7.55, 12.95], [-4.44, 4.57, 12.95], [-2.96, 5.78, 13.48], [1.48, 10.06, 14.88], [1.48, 8.29, 15.41], [0.0, 11.28, 15.41], [1.48, 6.51, 15.94], [0.0, 10.79, 17.34], [0.0, 9.02, 17.87], [1.48, 6.03, 17.87], [2.96, 7.25, 18.39], [-4.44, 5.55, 19.79], [1.48, 9.75, 20.32], [0.0, 6.77, 20.32], [1.48, 7.98, 20.85], [0.0, 6.28, 22.25], [0.0, 10.49, 22.78], [1.48, 7.5, 22.78], [2.94, 8.71, 23.28], [1.47, 7.03, 24.71], [-4.37, 5.26, 25.19], [0.01, 8.25, 25.22], [1.52, 9.47, 25.72], [0.05, 7.94, 27.28], [-0.2, 6.03, 27.27], [1.71, 9.07, 27.58], [-3.07, 4.3, 28.45], [2.96, 7.83, 7.55], [2.96, 6.06, 8.12], [-1.48, 2.86, 8.13], [0.0, 4.23, 8.5], [-1.48, 2.61, 10.05], [4.44, 6.81, 10.55], [-2.96, 3.85, 10.48], [-1.48, 5.04, 11.02], [-2.96, 3.35, 12.42], [2.96, 7.55, 12.95], [-1.48, 4.57, 12.95], [0.0, 5.78, 13.48], [-1.48, 4.09, 14.88], [-1.48, 2.31, 15.41], [-2.96, 5.3, 15.41], [4.44, 6.51, 15.94], [-2.96, 4.82, 17.34], [-2.96, 3.04, 17.87], [4.44, 6.03, 17.87], [0.0, 1.27, 18.39], [-1.48, 5.55, 19.79], [-1.48, 3.78, 20.32], [2.96, 6.77, 20.32], [-1.48, 2.0, 20.85], [2.96, 6.28, 22.25], [-2.96, 4.51, 22.78], [-1.48, 1.52, 22.78], [0.01, 2.73, 23.28], [4.4, 6.98, 24.61], [-1.48, 5.22, 25.25], [3.02, 8.22, 25.23], [-1.46, 3.42, 25.65], [2.91, 7.64, 27.15], [2.2, 5.81, 27.68], [-1.25, 1.95, 28.11], [-2.21, 6.36, 30.14], [-2.23, 6.24, 42.95], [2.5, 2.66, 41.31], [-2.23, 6.25, 39.46], [2.5, 2.66, 37.62], [-2.24, 6.25, 35.76], [2.45, 2.74, 33.91], [-2.18, 6.46, 32.26], [2.4, 2.42, 29.73], [1.32, 5.05, 42.95], [0.13, 7.44, 41.31], [1.32, 5.06, 39.46], [0.13, 7.44, 37.62], [1.31, 5.05, 35.76], [0.25, 7.39, 33.95], [1.23, 5.0, 32.04], [-0.04, 7.39, 30.02], [2.5, 8.63, 42.95], [-4.61, 5.05, 41.31], [2.5, 8.64, 39.46], [-4.61, 5.05, 37.62], [2.5, 8.64, 35.76], [-4.67, 5.08, 33.87], [2.45, 8.54, 31.99], [-4.4, 5.03, 30.33], [0.13, 1.46, 42.95], [-1.05, 3.85, 41.31], [0.14, 1.47, 39.46], [-1.05, 3.86, 37.62], [0.13, 1.47, 35.76], [-1.15, 3.86, 33.9], [0.16, 1.6, 32.06], [-1.13, 4.09, 30.09], [-1.05, 9.83, 42.95], [3.68, 6.24, 41.31], [-1.05, 9.84, 39.46], [3.68, 6.25, 37.62], [-1.05, 9.83, 35.76], [3.75, 6.25, 33.9], [-1.06, 9.6, 32.15], [3.68, 5.93, 30.32]], "largest_force_eV_per_A": 0.045}, "notes_on_the_results": {"warnings": ["The joined cell has rearranged, moving an atom of O in CuGaO₂ by 3.6 Å, and another search could end elsewhere.", "The crystals have begun to react or mix, and the values include that. These atoms have lost at least half of their shortest bonds to their own crystal, and are bonded to the other: 2 Ga of CuGaO₂ (from O to La), 1 Cu of CuGaO₂ (from O to La) and 1 O of CuGaO₂ (from Ga to Zn)."]}, "run_times": ["structure search with the learned potential PET-MAD and D3 (184 atoms): 405 s on 16 vCPUs (AMD EPYC).", "r²SCAN+rVV10 potentials and edges of a bulk crystal in our DFT code (4 atoms): 4 s on 16 vCPUs (AMD EPYC).", "HSE06 band edges of a bulk crystal in our DFT code (4 atoms): 13 s on 16 vCPUs (Intel Xeon).", "r²SCAN+rVV10 relaxation of a slab in our DFT code, 2 runs (144 to 184 atoms): 195 to 533 s each on 16 vCPUs (Intel Xeon).", "r²SCAN+rVV10 single point of a slab in our DFT code (184 atoms): 268 s on 60 vCPUs (Intel Xeon).", "r²SCAN+rVV10 single point of a slab in our DFT code (144 atoms): 231 s on 16 vCPUs (Intel Xeon).", "r²SCAN+rVV10 relaxation of a slab in our DFT code, 3 runs (40 to 184 atoms): 104 to 3,015 s each on 16 vCPUs (Intel Xeon).", "r²SCAN+rVV10 single point of a slab in our DFT code, 2 runs (40 atoms): 129 to 316 s each on 16 vCPUs (AMD EPYC, Intel Xeon).", "r²SCAN+rVV10 single point of a slab in our DFT code (184 atoms): 2,184 s on 60 vCPUs (Intel Xeon)."]}